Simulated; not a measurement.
{"series": "Selective deposition: each precursor on a layer of butanal on bare W(110)", "what_changes": "the precursor", "about": "These values are gathered from the members' own records, and the series may have further members that aren't given here. A pair of members is compared in the methods that have both. The methods disagree on it if two put it in opposite orders, each by more than any stated margin, and it's otherwise too close to tell if one is within that margin. Signs are counted likewise. A percentage is null where the mean size is within the margin. Agreement between methods doesn't show that they're right.", "quantities": [{"quantity": "the whole precursor's adsorption energy on the full layer, in eV", "methods_and_checks": ["Plane-wave PAW DFT on slabs in the DFT code. Learned potentials proposed the structures, r²SCAN+rVV10 converged them, and any other method is a single point on those. Energies have no zero-point terms. Each member has the fastest of its searched reactions, by transition-state theory at 250 °C and 10 Pa, so the sort can change along the series. A product can fall back until its by-product leaves, or until a further step uses it up, which is assumed to take a second. An H atom that splits off an arriving molecule on a metal is assumed not to return. The layer is one packing in a small periodic cell, on an ideal slab, and a missing molecule repeats in every cell. A real layer has a range of gaps, and boundaries and dirt, and can spread aside to make room. A co-reactant can also change it, as by hydrolysing a silane's remaining ligands. So these numbers don't say whether a real film grows. No barrier in a layer has been checked against a measurement. Forty cases on layers were searched again, from another seed and with twice the effort. In r²SCAN+rVV10, 76 bound states moved by 0.06 eV on average (5% of the binding), and three were lower by 0.2 to 0.9 eV. 126 reactions' tops moved by 0.15 eV (13% of their mean distance from the gas's level): 12 were lower by 0.2 to 1.3 eV, and 14 higher by 0.2 to 1.0. So the fastest rate at 250 °C moved over a hundredfold on 17 of 75 faces. Both searches share their potentials and their rules for sites, and can miss the same path. These are calculated steps on ideal slabs, and no forecast of whether or where a film grows, even where the methods agree. A rule that we built on such steps called 22 of 50 published cases of selective deposition rightly (44%), where always saying “no selectivity” gets 25."], "members": [{"member": "Hf(MeCp)₂Me(OMe) [methoxo(methyl)bis(methylcyclopentadienyl)hafnium]", "r²SCAN+rVV10": -0.78, "rev-vdW-DF2": -0.62, "optB88-vdW": -0.95}, {"member": "Hf(NEtMe)₄ [tetrakis(ethylmethylamido)hafnium]", "r²SCAN+rVV10": -0.75, "rev-vdW-DF2": -0.58, "optB88-vdW": -0.92}, {"member": "Hf(NMe₂)₄ [tetrakis(dimethylamido)hafnium]", "r²SCAN+rVV10": -0.71, "rev-vdW-DF2": -0.57, "optB88-vdW": -0.91}, {"member": "Hf(OtBu)₄ [tetrakis(tert-butoxo)hafnium]", "r²SCAN+rVV10": -0.79, "rev-vdW-DF2": -0.6, "optB88-vdW": -1.05}, {"member": "HfCp(NMe₂)₃ [(cyclopentadienyl)tris(dimethylamido)hafnium]", "r²SCAN+rVV10": -0.7, "rev-vdW-DF2": -0.55, "optB88-vdW": -0.85}, {"member": "HfCp₂Me₂ [bis(cyclopentadienyl)dimethylhafnium]", "r²SCAN+rVV10": -0.52, "rev-vdW-DF2": -0.43, "optB88-vdW": -0.65}, {"member": "HfI₄ [hafnium tetraiodide]", "r²SCAN+rVV10": -0.4, "rev-vdW-DF2": -0.34, "optB88-vdW": -0.52}, {"member": "Mo(CO)₆ [hexacarbonylmolybdenum]", "r²SCAN+rVV10": -0.4, "rev-vdW-DF2": -0.27, "optB88-vdW": -0.52}, {"member": "Mo(NtBu)₂(NMe₂)₂ [bis(tert-butylimido)bis(dimethylamido)molybdenum]", "r²SCAN+rVV10": -0.73, "rev-vdW-DF2": -0.56, "optB88-vdW": -0.98}, {"member": "Mo(PhEt)₂ [bis(ethylbenzene)molybdenum]", "r²SCAN+rVV10": -0.81, "rev-vdW-DF2": -0.67, "optB88-vdW": -1.02}, {"member": "MoF₆ [molybdenum hexafluoride]", "note": "It's held by a transfer of charge, with no bond, and so this depends on its coverage.", "r²SCAN+rVV10": -1.17, "rev-vdW-DF2": -0.89, "optB88-vdW": -1.15}, {"member": "MoOCl₄ [tetrachlorooxomolybdenum]", "note": "It binds more strongly beyond a barrier to its entry. It's held by a transfer of charge, with no bond, and so this depends on its coverage.", "r²SCAN+rVV10": -1.36, "rev-vdW-DF2": -1.06, "optB88-vdW": -1.33}, {"member": "MoO₂Cl₂ [dichlorodioxomolybdenum]", "r²SCAN+rVV10": -1.62, "rev-vdW-DF2": -1.1, "optB88-vdW": -1.35}, {"member": "Ru(EtCp)₂ [bis(ethylcyclopentadienyl)ruthenium]", "r²SCAN+rVV10": -0.68, "rev-vdW-DF2": -0.57, "optB88-vdW": -0.88}]}, {"quantity": "the energy of the fastest reaction's top on the full layer, from the reactants, in eV", "methods_and_checks": ["Plane-wave PAW DFT on slabs in the DFT code. Learned potentials proposed the structures, r²SCAN+rVV10 converged them, and any other method is a single point on those. Energies have no zero-point terms. Each member has the fastest of its searched reactions, by transition-state theory at 250 °C and 10 Pa, so the sort can change along the series. A product can fall back until its by-product leaves, or until a further step uses it up, which is assumed to take a second. An H atom that splits off an arriving molecule on a metal is assumed not to return. The layer is one packing in a small periodic cell, on an ideal slab, and a missing molecule repeats in every cell. A real layer has a range of gaps, and boundaries and dirt, and can spread aside to make room. A co-reactant can also change it, as by hydrolysing a silane's remaining ligands. So these numbers don't say whether a real film grows. No barrier in a layer has been checked against a measurement. Forty cases on layers were searched again, from another seed and with twice the effort. In r²SCAN+rVV10, 76 bound states moved by 0.06 eV on average (5% of the binding), and three were lower by 0.2 to 0.9 eV. 126 reactions' tops moved by 0.15 eV (13% of their mean distance from the gas's level): 12 were lower by 0.2 to 1.3 eV, and 14 higher by 0.2 to 1.0. So the fastest rate at 250 °C moved over a hundredfold on 17 of 75 faces. Both searches share their potentials and their rules for sites, and can miss the same path. These are calculated steps on ideal slabs, and no forecast of whether or where a film grows, even where the methods agree. A rule that we built on such steps called 22 of 50 published cases of selective deposition rightly (44%), where always saying “no selectivity” gets 25."], "members": [{"member": "Hf(MeCp)₂Me(OMe) [methoxo(methyl)bis(methylcyclopentadienyl)hafnium]", "note": "Hf(MeCp)₂Me(OMe) → C₁₄H₁₉HfO* + H*, by C–H scission. Its product has a HfC₁₄H₁₉O with no bond to the face or the layer. Whether that would stay wasn't calculated.", "r²SCAN+rVV10": 1.22, "rev-vdW-DF2": 1.38, "optB88-vdW": 1.1}, {"member": "Hf(NEtMe)₄ [tetrakis(ethylmethylamido)hafnium]", "note": "Hf(NEtMe)₄ → C₁₂H₃₁HfN₄* + H*, by C–H scission.", "r²SCAN+rVV10": 1.29, "rev-vdW-DF2": 1.53, "optB88-vdW": 1.21}, {"member": "Hf(NMe₂)₄ [tetrakis(dimethylamido)hafnium]", "note": "Hf(NMe₂)₄ → C₈H₂₃HfN₄* + H*, by C–H scission. Its product has a HfC₈H₂₃N₄ with no bond to the face or the layer. Whether that would stay wasn't calculated.", "r²SCAN+rVV10": 0.7, "rev-vdW-DF2": 0.86, "optB88-vdW": 0.55}, {"member": "Hf(OtBu)₄ [tetrakis(tert-butoxo)hafnium]", "note": "Hf(OtBu)₄ → C₁₆H₃₅HfO₄* + H*, by C–H scission.", "r²SCAN+rVV10": 1.8, "rev-vdW-DF2": 2.09, "optB88-vdW": 1.74}, {"member": "HfCp(NMe₂)₃ [(cyclopentadienyl)tris(dimethylamido)hafnium]", "note": "HfCp(NMe₂)₃ → C₁₁H₂₂HfN₃* + H*, by C–H scission. Its product has a HfC₁₁H₂₂N₃ with no bond to the face or the layer. Whether that would stay wasn't calculated.", "r²SCAN+rVV10": 1.3, "rev-vdW-DF2": 1.55, "optB88-vdW": 1.22}, {"member": "HfI₄ [hafnium tetraiodide]", "note": "[C₄H₇O]* + HfI₄ → I* + [C₄H₇O]HfI₃*, where the inhibitor's group is in square brackets. Its top is a constrained structure, and no saddle. Its product has no bond to the surface, and may desorb.", "r²SCAN+rVV10": -0.07, "rev-vdW-DF2": 0.13, "optB88-vdW": -0.25}, {"member": "Mo(CO)₆ [hexacarbonylmolybdenum]", "note": "Mo(CO)₆ → Mo(CO)₅* + CO*. Its top is a constrained structure, and no saddle. Somewhere on its path inhibitors have moved across the face, with no barrier calculated for that.", "r²SCAN+rVV10": 0.7, "rev-vdW-DF2": 1.12, "optB88-vdW": 0.86}, {"member": "Mo(NtBu)₂(NMe₂)₂ [bis(tert-butylimido)bis(dimethylamido)molybdenum]", "note": "[C₄H₇O]* + Mo(NtBu)₂(NMe₂)₂ → NMe₂* + [C₄H₇O]Mo(NtBu)₂(NMe₂)*, where the inhibitor's group is in square brackets.", "r²SCAN+rVV10": 2.85, "rev-vdW-DF2": 3.35, "optB88-vdW": 3.03}, {"member": "Mo(PhEt)₂ [bis(ethylbenzene)molybdenum]", "note": "Mo(PhEt)₂ → C₁₆H₁₉Mo* + H*, by C–H scission.", "r²SCAN+rVV10": 1.37, "rev-vdW-DF2": 1.58, "optB88-vdW": 1.34}, {"member": "MoCl₅ [molybdenum pentachloride]", "note": "MoCl₅ → MoCl₄* + Cl*, where the product has changes beyond this equation (1 more Cl parted from the Mo). Its top is a constrained structure, and no saddle. Somewhere on its path inhibitors have moved across the face, with no barrier calculated for that. Somewhere on its path other bonds changed too, or an inhibitor was pushed up.", "r²SCAN+rVV10": -0.75, "rev-vdW-DF2": -0.39, "optB88-vdW": -0.63}, {"member": "MoF₆ [molybdenum hexafluoride]", "note": "[C₄H₇O]* + MoF₆ → F* + [C₄H₇O]MoF₅*, where the inhibitor's group is in square brackets. Its top is a constrained structure, and no saddle.", "r²SCAN+rVV10": -0.82, "rev-vdW-DF2": -0.13, "optB88-vdW": -0.44}, {"member": "MoOCl₄ [tetrachlorooxomolybdenum]", "note": "[C₄H₇O]* + MoOCl₄ → Cl* + [C₄H₇O]MoOCl₃*, where the inhibitor's group is in square brackets. Its top is a constrained structure, and no saddle.", "r²SCAN+rVV10": -1.3, "rev-vdW-DF2": -0.78, "optB88-vdW": -1.03}, {"member": "MoO₂Cl₂ [dichlorodioxomolybdenum]", "note": "MoO₂Cl₂ → MoOCl₂* + O*. Somewhere on its path inhibitors have moved across the face, with no barrier calculated for that.", "r²SCAN+rVV10": -2.08, "rev-vdW-DF2": -1.29, "optB88-vdW": -1.54}, {"member": "Ru(EtCp)₂ [bis(ethylcyclopentadienyl)ruthenium]", "note": "Ru(EtCp)₂ → C₁₄H₁₇Ru* + H*, by C–H scission.", "r²SCAN+rVV10": 1.51, "rev-vdW-DF2": 1.69, "optB88-vdW": 1.53}]}, {"quantity": "the whole precursor's adsorption energy on the layer with one molecule missing, in eV", "methods_and_checks": ["Plane-wave PAW DFT on slabs in the DFT code. Learned potentials proposed the structures, r²SCAN+rVV10 converged them, and any other method is a single point on those. Energies have no zero-point terms. Each member has the fastest of its searched reactions, by transition-state theory at 250 °C and 10 Pa, so the sort can change along the series. A product can fall back until its by-product leaves, or until a further step uses it up, which is assumed to take a second. An H atom that splits off an arriving molecule on a metal is assumed not to return. The layer is one packing in a small periodic cell, on an ideal slab, and a missing molecule repeats in every cell. A real layer has a range of gaps, and boundaries and dirt, and can spread aside to make room. A co-reactant can also change it, as by hydrolysing a silane's remaining ligands. So these numbers don't say whether a real film grows. No barrier in a layer has been checked against a measurement. Forty cases on layers were searched again, from another seed and with twice the effort. In r²SCAN+rVV10, 76 bound states moved by 0.06 eV on average (5% of the binding), and three were lower by 0.2 to 0.9 eV. 126 reactions' tops moved by 0.15 eV (13% of their mean distance from the gas's level): 12 were lower by 0.2 to 1.3 eV, and 14 higher by 0.2 to 1.0. So the fastest rate at 250 °C moved over a hundredfold on 17 of 75 faces. Both searches share their potentials and their rules for sites, and can miss the same path. These are calculated steps on ideal slabs, and no forecast of whether or where a film grows, even where the methods agree. A rule that we built on such steps called 22 of 50 published cases of selective deposition rightly (44%), where always saying “no selectivity” gets 25."], "members": [{"member": "Hf(MeCp)₂Me(OMe) [methoxo(methyl)bis(methylcyclopentadienyl)hafnium]", "r²SCAN+rVV10": -1.12, "rev-vdW-DF2": -0.95, "optB88-vdW": -1.31}, {"member": "Hf(NEtMe)₄ [tetrakis(ethylmethylamido)hafnium]", "r²SCAN+rVV10": -1.12, "rev-vdW-DF2": -0.92, "optB88-vdW": -1.35}, {"member": "Hf(NMe₂)₄ [tetrakis(dimethylamido)hafnium]", "r²SCAN+rVV10": -1.18, "rev-vdW-DF2": -0.93, "optB88-vdW": -1.3}, {"member": "Hf(OtBu)₄ [tetrakis(tert-butoxo)hafnium]", "r²SCAN+rVV10": -1.15, "rev-vdW-DF2": -0.95, "optB88-vdW": -1.45}, {"member": "HfCp(NMe₂)₃ [(cyclopentadienyl)tris(dimethylamido)hafnium]", "r²SCAN+rVV10": -1.05, "rev-vdW-DF2": -0.82, "optB88-vdW": -1.15}, {"member": "HfCp₂Me₂ [bis(cyclopentadienyl)dimethylhafnium]", "r²SCAN+rVV10": -0.94, "rev-vdW-DF2": -0.76, "optB88-vdW": -1.05}, {"member": "HfI₄ [hafnium tetraiodide]", "r²SCAN+rVV10": -1.94, "rev-vdW-DF2": -1.59, "optB88-vdW": -1.78}, {"member": "Mo(CO)₆ [hexacarbonylmolybdenum]", "r²SCAN+rVV10": -0.83, "rev-vdW-DF2": -0.56, "optB88-vdW": -0.81}, {"member": "Mo(NtBu)₂(NMe₂)₂ [bis(tert-butylimido)bis(dimethylamido)molybdenum]", "r²SCAN+rVV10": -1.1, "rev-vdW-DF2": -0.88, "optB88-vdW": -1.27}, {"member": "Mo(PhEt)₂ [bis(ethylbenzene)molybdenum]", "r²SCAN+rVV10": -1.12, "rev-vdW-DF2": -0.88, "optB88-vdW": -1.25}, {"member": "MoCl₅ [molybdenum pentachloride]", "r²SCAN+rVV10": -4.65, "rev-vdW-DF2": -4.05, "optB88-vdW": -3.97}, {"member": "MoF₆ [molybdenum hexafluoride]", "r²SCAN+rVV10": -3.48, "rev-vdW-DF2": -2.55, "optB88-vdW": -2.89}, {"member": "MoOCl₄ [tetrachlorooxomolybdenum]", "r²SCAN+rVV10": -3.96, "rev-vdW-DF2": -3.23, "optB88-vdW": -3.56}, {"member": "MoO₂Cl₂ [dichlorodioxomolybdenum]", "r²SCAN+rVV10": -4.26, "rev-vdW-DF2": -3.67, "optB88-vdW": -3.75}, {"member": "Ru(EtCp)₂ [bis(ethylcyclopentadienyl)ruthenium]", "r²SCAN+rVV10": -0.98, "rev-vdW-DF2": -0.82, "optB88-vdW": -1.1}]}, {"quantity": "the energy of the fastest reaction's top on the layer with one molecule missing, from the reactants, in eV", "methods_and_checks": ["Plane-wave PAW DFT on slabs in the DFT code. Learned potentials proposed the structures, r²SCAN+rVV10 converged them, and any other method is a single point on those. Energies have no zero-point terms. Each member has the fastest of its searched reactions, by transition-state theory at 250 °C and 10 Pa, so the sort can change along the series. A product can fall back until its by-product leaves, or until a further step uses it up, which is assumed to take a second. An H atom that splits off an arriving molecule on a metal is assumed not to return. The layer is one packing in a small periodic cell, on an ideal slab, and a missing molecule repeats in every cell. A real layer has a range of gaps, and boundaries and dirt, and can spread aside to make room. A co-reactant can also change it, as by hydrolysing a silane's remaining ligands. So these numbers don't say whether a real film grows. No barrier in a layer has been checked against a measurement. Forty cases on layers were searched again, from another seed and with twice the effort. In r²SCAN+rVV10, 76 bound states moved by 0.06 eV on average (5% of the binding), and three were lower by 0.2 to 0.9 eV. 126 reactions' tops moved by 0.15 eV (13% of their mean distance from the gas's level): 12 were lower by 0.2 to 1.3 eV, and 14 higher by 0.2 to 1.0. So the fastest rate at 250 °C moved over a hundredfold on 17 of 75 faces. Both searches share their potentials and their rules for sites, and can miss the same path. These are calculated steps on ideal slabs, and no forecast of whether or where a film grows, even where the methods agree. A rule that we built on such steps called 22 of 50 published cases of selective deposition rightly (44%), where always saying “no selectivity” gets 25."], "members": [{"member": "Hf(MeCp)₂Me(OMe) [methoxo(methyl)bis(methylcyclopentadienyl)hafnium]", "note": "Hf(MeCp)₂Me(OMe) → C₁₄H₁₉HfO* + H*, by C–H scission.", "r²SCAN+rVV10": 0.09, "rev-vdW-DF2": 0.34, "optB88-vdW": 0.09}, {"member": "Hf(NEtMe)₄ [tetrakis(ethylmethylamido)hafnium]", "note": "Hf(NEtMe)₄ → C₁₂H₃₁HfN₄* + H*, by C–H scission. Its product has a HfC₁₂H₃₁N₄ with no bond to the face or the layer. Whether that would stay wasn't calculated.", "r²SCAN+rVV10": -0.26, "rev-vdW-DF2": -0.08, "optB88-vdW": -0.45}, {"member": "Hf(NMe₂)₄ [tetrakis(dimethylamido)hafnium]", "note": "Hf(NMe₂)₄ → C₈H₂₃HfN₄* + H*, by C–H scission.", "r²SCAN+rVV10": -0.45, "rev-vdW-DF2": -0.2, "optB88-vdW": -0.38}, {"member": "Hf(OtBu)₄ [tetrakis(tert-butoxo)hafnium]", "note": "Hf(OtBu)₄ → C₁₆H₃₅HfO₄* + H*, by C–H scission.", "r²SCAN+rVV10": -0.14, "rev-vdW-DF2": 0.13, "optB88-vdW": -0.3}, {"member": "HfCp(NMe₂)₃ [(cyclopentadienyl)tris(dimethylamido)hafnium]", "note": "HfCp(NMe₂)₃ → C₁₁H₂₂HfN₃* + H*, by C–H scission, where the product has changes beyond this equation (1 more C–H bond parted). Somewhere on its path other bonds changed too, or an inhibitor was pushed up.", "r²SCAN+rVV10": -0.51, "rev-vdW-DF2": -0.24, "optB88-vdW": -0.45}, {"member": "HfI₄ [hafnium tetraiodide]", "note": "No further reaction was searched, since in the learned potential the precursor reacts freely with the face itself. The products of scission of its Hf–I bond didn't keep their bonds as DFT relaxed them."}, {"member": "Mo(CO)₆ [hexacarbonylmolybdenum]", "note": "Mo(CO)₆ → Mo(CO)₅* + CO*. It's taken to have no barrier, which DFT didn't test."}, {"member": "Mo(NtBu)₂(NMe₂)₂ [bis(tert-butylimido)bis(dimethylamido)molybdenum]", "note": "[C₄H₇O]* + Mo(NtBu)₂(NMe₂)₂ → NMe₂* + [C₄H₇O]Mo(NtBu)₂(NMe₂)*, where the inhibitor's group is in square brackets. The single point of the reaction's top lies 0.12 eV below the run that made its structure, so the two are probably in different electronic states.", "r²SCAN+rVV10": 0.91, "rev-vdW-DF2": 1.25, "optB88-vdW": 0.95}, {"member": "Mo(PhEt)₂ [bis(ethylbenzene)molybdenum]", "note": "Mo(PhEt)₂ → C₁₆H₁₉Mo* + H*, by C–H scission.", "r²SCAN+rVV10": -0.33, "rev-vdW-DF2": -0.15, "optB88-vdW": -0.45}, {"member": "MoCl₅ [molybdenum pentachloride]", "note": "MoCl₅ → MoCl₄* + Cl*. Somewhere on its path inhibitors have moved across the face, with no barrier calculated for that. Somewhere on its path other bonds changed too, or an inhibitor was pushed up.", "r²SCAN+rVV10": -3.88, "rev-vdW-DF2": -3.27, "optB88-vdW": -3.19}, {"member": "MoF₆ [molybdenum hexafluoride]", "note": "MoF₆ → MoF₅* + F*.", "r²SCAN+rVV10": -3.47, "rev-vdW-DF2": -2.54, "optB88-vdW": -2.89}, {"member": "MoOCl₄ [tetrachlorooxomolybdenum]", "note": "MoOCl₄ → MoOCl₃* + Cl*. Its top is a constrained structure, and no saddle. Somewhere on its path inhibitors have moved across the face, with no barrier calculated for that.", "r²SCAN+rVV10": -3.91, "rev-vdW-DF2": -2.97, "optB88-vdW": -3.1}, {"member": "MoO₂Cl₂ [dichlorodioxomolybdenum]", "note": "MoO₂Cl₂ → its products* (Mo–Cl parted). It's taken to have no barrier, which DFT didn't test."}, {"member": "Ru(EtCp)₂ [bis(ethylcyclopentadienyl)ruthenium]", "note": "Ru(EtCp)₂ → C₁₄H₁₇Ru* + H*, by C–H scission.", "r²SCAN+rVV10": -0.31, "rev-vdW-DF2": -0.02, "optB88-vdW": -0.19}]}]}